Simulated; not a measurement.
{"series": "Zn clusters on Mo(110), with half a layer of O in threefold hollows (2×1)", "what_changes": "the number of atoms", "about": "These values are gathered from the members' own records, and the series may have further members that aren't given here. A pair of members is compared in the methods that have both. The methods disagree on it if two put it in opposite orders, each by more than any stated margin, and it's otherwise too close to tell if one is within that margin. Signs are counted likewise. A percentage is null where the mean size is within the margin. Agreement between methods doesn't show that they're right.", "quantities": [{"quantity": "binding of the last atom, against a lone adatom, in eV", "methods_and_checks": ["Slab DFT in our DFT code, on the lowest flat and heaped clusters that a search with learned potentials and DFT found. Each semilocal method relaxed those, and any hybrid's or VASP's values are single points. A positive binding is a gain. One that breaks or much stretches a bond of the slab counts as reacted, and is used only where no other was found, or where most clusters react. A cluster is heaped if an atom sits on top of others, or stands over 1.2 Å above one and clearly further from the slab, so an upright one counts. Any other is called flat, and can be tilted, puckered or even three-dimensional. Either may be a saddle. This method missed our own marks against measurements. In r²SCAN+rVV10, dimers' binding on metals had a median error of 47% (0.09 eV; always guessing the measured median gives 34%), too strong in 6 of 14, with the right sign in 10 of 11 changes over 0.1 eV. Lone atoms' binding, nearly all on metals, had a median error of 26% (0.53 eV; always guessing the measured median gives 15%), too strong in 21 of 26, with the right sign in 48 of 62 changes over 0.1 eV. Whether the flat cluster of six is the lower gave the observed wetting in 50 of 59 pairs, and wrongly said 'wets' in 9 and 'does not wet' in 0, while guessing that metals alone are wetted gets 50. No nitride, silica or passivated face was among these. The search can miss a form's lowest cluster, and the slab, its mesh or a sheet's cell can be too small. A search of twice the effort from another seed, on 25 random pairs whose surface mostly stays intact, ended over 0.1 eV lower for 8 of 129 structures and as much higher for 1 (by at most 1.2 eV, or 11% of that one's binding against free atoms). It found 6 forms that the first hadn't, and missed 3. With a denser mesh (and a metal one layer thicker) or a wider sheet, the binding per atom of 12 clusters of four against free atoms moved by at most 0.09 eV (2%). Heaped less flat moved by at most 0.11 eV (10% of its mean size), but for one case whose new search missed the lowest heap, by 2.0 eV."], "members": [{"member": "2 atoms", "r²SCAN+rVV10": 0.4, "RPBE": 0.22, "PBEsol": 0.36}, {"member": "3 atoms", "r²SCAN+rVV10": 0.43, "RPBE": 0.29, "PBEsol": 0.37}, {"member": "4 atoms", "note": "Its flat form's atoms differ in height by 0.9 Å, so that form isn't a level layer. A reacted structure lies 0.6 eV lower in r²SCAN+rVV10. Its own record lists doubts.", "r²SCAN+rVV10": -0.01, "RPBE": -0.06, "PBEsol": -0.13}, {"member": "5 atoms", "note": "Its flat form's atoms differ in height by 0.9 Å, so that form isn't a level layer. Its own record lists doubts.", "r²SCAN+rVV10": 0.51, "RPBE": 0.32, "PBEsol": 0.44}, {"member": "6 atoms", "note": "Its flat form's atoms differ in height by 0.9 Å, so that form isn't a level layer. Its own record lists doubts.", "r²SCAN+rVV10": 0.37, "RPBE": 0.14, "PBEsol": 0.31}], "agreement": {"margin": 0.05, "all methods": {"on_each_member's_sign": {"agree": 4, "disagree": 0, "too_close_to_tell": 1}, "on_each_pair's_order": {"agree": 7, "disagree": 0, "too_close_to_tell": 3}}, "RPBE against r²SCAN+rVV10": {"on_each_member's_sign": {"agree": 4, "disagree": 0, "too_close_to_tell": 1}, "on_each_pair's_order": {"agree": 7, "disagree": 0, "too_close_to_tell": 3}, "mean_difference": -0.158, "mean_absolute_difference_as_percent_of_the_mean_size": 45.9, "mean_absolute_difference_in_changes_between_members_as_percent_of_their_mean_size": 37.3}, "PBEsol against r²SCAN+rVV10": {"on_each_member's_sign": {"agree": 4, "disagree": 0, "too_close_to_tell": 1}, "on_each_pair's_order": {"agree": 8, "disagree": 0, "too_close_to_tell": 2}, "mean_difference": -0.07, "mean_absolute_difference_as_percent_of_the_mean_size": 20.3, "mean_absolute_difference_in_changes_between_members_as_percent_of_their_mean_size": 15.5}}}, {"quantity": "energy per atom over the bulk metal, in eV", "methods_and_checks": ["Slab DFT in our DFT code, on the lowest flat and heaped clusters that a search with learned potentials and DFT found. Each semilocal method relaxed those, and any hybrid's or VASP's values are single points. A positive binding is a gain. One that breaks or much stretches a bond of the slab counts as reacted, and is used only where no other was found, or where most clusters react. A cluster is heaped if an atom sits on top of others, or stands over 1.2 Å above one and clearly further from the slab, so an upright one counts. Any other is called flat, and can be tilted, puckered or even three-dimensional. Either may be a saddle. This method missed our own marks against measurements. In r²SCAN+rVV10, dimers' binding on metals had a median error of 47% (0.09 eV; always guessing the measured median gives 34%), too strong in 6 of 14, with the right sign in 10 of 11 changes over 0.1 eV. Lone atoms' binding, nearly all on metals, had a median error of 26% (0.53 eV; always guessing the measured median gives 15%), too strong in 21 of 26, with the right sign in 48 of 62 changes over 0.1 eV. Whether the flat cluster of six is the lower gave the observed wetting in 50 of 59 pairs, and wrongly said 'wets' in 9 and 'does not wet' in 0, while guessing that metals alone are wetted gets 50. No nitride, silica or passivated face was among these. The search can miss a form's lowest cluster, and the slab, its mesh or a sheet's cell can be too small. A search of twice the effort from another seed, on 25 random pairs whose surface mostly stays intact, ended over 0.1 eV lower for 8 of 129 structures and as much higher for 1 (by at most 1.2 eV, or 11% of that one's binding against free atoms). It found 6 forms that the first hadn't, and missed 3. With a denser mesh (and a metal one layer thicker) or a wider sheet, the binding per atom of 12 clusters of four against free atoms moved by at most 0.09 eV (2%). Heaped less flat moved by at most 0.11 eV (10% of its mean size), but for one case whose new search missed the lowest heap, by 2.0 eV."], "members": [{"member": "2 atoms", "r²SCAN+rVV10": 0.4, "RPBE": 0.28, "PBEsol": 0.36}, {"member": "3 atoms", "r²SCAN+rVV10": 0.32, "RPBE": 0.22, "PBEsol": 0.3}, {"member": "4 atoms", "note": "Its flat form's atoms differ in height by 0.9 Å, so that form isn't a level layer. A reacted structure lies 0.6 eV lower in r²SCAN+rVV10. Its own record lists doubts.", "r²SCAN+rVV10": 0.39, "RPBE": 0.28, "PBEsol": 0.39}, {"member": "5 atoms", "note": "Its flat form's atoms differ in height by 0.9 Å, so that form isn't a level layer. Its own record lists doubts.", "r²SCAN+rVV10": 0.33, "RPBE": 0.24, "PBEsol": 0.34}, {"member": "6 atoms", "note": "Its flat form's atoms differ in height by 0.9 Å, so that form isn't a level layer. Its own record lists doubts.", "r²SCAN+rVV10": 0.32, "RPBE": 0.24, "PBEsol": 0.32}], "agreement": {"margin": 0.04, "all methods": {"on_each_member's_sign": {"agree": 5, "disagree": 0}, "on_each_pair's_order": {"agree": 2, "disagree": 0, "too_close_to_tell": 8}}, "RPBE against r²SCAN+rVV10": {"on_each_member's_sign": {"agree": 5, "disagree": 0}, "on_each_pair's_order": {"agree": 2, "disagree": 0, "too_close_to_tell": 8}, "mean_difference": -0.1, "mean_absolute_difference_as_percent_of_the_mean_size": 28.4, "mean_absolute_difference_in_changes_between_members_as_percent_of_their_mean_size": 43.5}, "PBEsol against r²SCAN+rVV10": {"on_each_member's_sign": {"agree": 5, "disagree": 0}, "on_each_pair's_order": {"agree": 4, "disagree": 0, "too_close_to_tell": 6}, "mean_difference": -0.01, "mean_absolute_difference_as_percent_of_the_mean_size": 4.0, "mean_absolute_difference_in_changes_between_members_as_percent_of_their_mean_size": 52.2}}}, {"quantity": "heaped less flat, for the whole cluster (positive if flat is lower), in eV", "methods_and_checks": ["Slab DFT in our DFT code, on the lowest flat and heaped clusters that a search with learned potentials and DFT found. Each semilocal method relaxed those, and any hybrid's or VASP's values are single points. A positive binding is a gain. One that breaks or much stretches a bond of the slab counts as reacted, and is used only where no other was found, or where most clusters react. A cluster is heaped if an atom sits on top of others, or stands over 1.2 Å above one and clearly further from the slab, so an upright one counts. Any other is called flat, and can be tilted, puckered or even three-dimensional. Either may be a saddle. This method missed our own marks against measurements. In r²SCAN+rVV10, dimers' binding on metals had a median error of 47% (0.09 eV; always guessing the measured median gives 34%), too strong in 6 of 14, with the right sign in 10 of 11 changes over 0.1 eV. Lone atoms' binding, nearly all on metals, had a median error of 26% (0.53 eV; always guessing the measured median gives 15%), too strong in 21 of 26, with the right sign in 48 of 62 changes over 0.1 eV. Whether the flat cluster of six is the lower gave the observed wetting in 50 of 59 pairs, and wrongly said 'wets' in 9 and 'does not wet' in 0, while guessing that metals alone are wetted gets 50. No nitride, silica or passivated face was among these. The search can miss a form's lowest cluster, and the slab, its mesh or a sheet's cell can be too small. A search of twice the effort from another seed, on 25 random pairs whose surface mostly stays intact, ended over 0.1 eV lower for 8 of 129 structures and as much higher for 1 (by at most 1.2 eV, or 11% of that one's binding against free atoms). It found 6 forms that the first hadn't, and missed 3. With a denser mesh (and a metal one layer thicker) or a wider sheet, the binding per atom of 12 clusters of four against free atoms moved by at most 0.09 eV (2%). Heaped less flat moved by at most 0.11 eV (10% of its mean size), but for one case whose new search missed the lowest heap, by 2.0 eV."], "members": [{"member": "4 atoms", "note": "Its flat form's atoms differ in height by 0.9 Å, so that form isn't a level layer. A reacted structure lies 0.6 eV lower in r²SCAN+rVV10. Its own record lists doubts.", "r²SCAN+rVV10": 0.18, "RPBE": 0.1, "PBEsol": 0.29}, {"member": "5 atoms", "note": "Its flat form's atoms differ in height by 0.9 Å, so that form isn't a level layer. Its own record lists doubts.", "r²SCAN+rVV10": 0.25, "PBEsol": 0.3}, {"member": "6 atoms", "note": "Its flat form's atoms differ in height by 0.9 Å, so that form isn't a level layer. Its own record lists doubts.", "r²SCAN+rVV10": 0.16, "RPBE": 0.11, "PBEsol": 0.22}], "agreement": {"margin": 0.05, "all methods": {"on_each_member's_sign": {"agree": 3, "disagree": 0}, "on_each_pair's_order": {"agree": 1, "disagree": 0, "too_close_to_tell": 2}}, "PBEsol against r²SCAN+rVV10": {"on_each_member's_sign": {"agree": 3, "disagree": 0}, "on_each_pair's_order": {"agree": 1, "disagree": 0, "too_close_to_tell": 2}, "mean_difference": 0.0733, "mean_absolute_difference_as_percent_of_the_mean_size": 37.3, "mean_absolute_difference_in_changes_between_members_as_percent_of_their_mean_size": 66.7}, "RPBE against r²SCAN+rVV10": {"on_each_member's_sign": {"agree": 2, "disagree": 0}, "on_each_pair's_order": {"agree": 0, "disagree": 0, "too_close_to_tell": 1}, "mean_difference": -0.065, "mean_absolute_difference_as_percent_of_the_mean_size": 38.2, "mean_absolute_difference_in_changes_between_members_as_percent_of_their_mean_size": null}}}]}